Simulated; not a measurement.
{"material": "Fm-3m PrH₂(110) on Pnnm RuAs₂(010)", "family": "metals on semiconductors and insulators", "design": {"substrate": "RuAs2", "film": "PrH2", "fit": 1}, "method": "One abrupt interface between two stoichiometric slabs in vacuum, at 0 K, with the film strained to the substrate. Indices are on the axes of each space group's standard setting. Each crystal was relaxed beforehand in r²SCAN+rVV10 in VASP. The learned potential PET-MAD ranked its faces and endings, and with D3 chose the arrangement, and but for magnetic metals and some other magnets set the film's thinning and inner displacements and each slab's far face, which DFT holds as they are. r²SCAN+rVV10 in our DFT code (PAW, 480 eV, dipole correction) relaxed up to 6 Å on each side of the interface, and the same atoms of each slab alone, for up to three pairs of endings. The values are those of the pair with the highest work of separation less the cost of its two cuts, which is the potential's less what the bare slabs gain in DFT. Band edges are those of the unstrained bulk crystals in HSE06, plus any spin–orbit shift from r²SCAN in VASP, lined up by the atoms' potentials in each slab's middle, and followed to the interface along any field there.", "check_against_measurements": {"summary": "The barriers were compared with published measurements on 249 pairs, whatever face was measured and with a pair's two barriers related by its measured gap, and were 0.45 eV off for electrons and 0.53 for holes (root mean square), with the largest misses on wide gaps. Their differences between two substrates under one metal beat predicting none, though for electrons only narrowly without the gaps of over 5 eV, but those between two metals on one substrate didn't: they were 0.44 eV off against 0.38, though 70% of those measured at 0.2 eV or more had the right sign. The works were compared with those of 62 pairs, mostly from liquid drops on ceramics or glass and then raised by 28% (the median by which the solid metals' calculated surface energies exceed their liquids' measured surface tensions), and were 0.76 J/m² too high on average, most of all on nitrides, SiC and diamond, and their differences were worse than predicting none (1.04 against 0.54 J/m²). The dipole is unchecked. Where two metals' barriers were calculated to differ by 0.65 eV or more, the measured difference was typically a third of that, so a ranking of metals is the calculation's, and may not hold in real contacts. The 25 electron barriers that were calculated at 0.6 eV or less, with 1.5 eV or more for holes, were 0.5 eV too low on average. About a fifth of the library was added after this comparison: most of its magnets, ordered alloys and semimetals, every crystal of over 24 atoms, and those with Pr, Nd or a noble gas. Eleven electron barriers with those metals, seven of them Cr's, were then 0.77 eV off, or 0.43 without Cr on BN, which was 2.2 eV too low. Three more were stopped unfinished.", "properties": {"electron barrier": {"bar": "missed, with an error in a change of substrate of 0.63 eV, against a bar of 0.40 and 1.31 for predicting no change", "least_change_taken_as_resolved": "0.65 eV"}, "hole barrier": {"bar": "missed, with an error in a change of substrate of 0.80 eV, against a bar of 0.40 and 1.71 for predicting no change", "least_change_taken_as_resolved": "0.8 eV"}}, "failed": {"a barrier's change between two metals on one substrate": "an error of 0.44 eV, against a bar of 0.40 and 0.38 for predicting no change", "work of separation": "an error in a change of 1.04 J/m², against a bar of 0.45 and 0.54 for predicting no change"}}, "known_limit": "Against measurements of liquid metals on crystals with a gap, this method's works of separation did worse than predicting no change. They are those of ideal, clean faces, and can be many times the measured ones, above all on diamond, SiC and nitrides.", "warnings": ["The 4f electrons of Pr are held in the core, as for a trivalent atom, by pslibrary's PAW files with an added f projector that was set by agreement with VASP.", "Nothing tests how far the two crystals would react in time, or whether this interface could be grown. Other faces, endings or oxygen contents can give very different values."], "caution": "Some of these results are doubtful; see the notes after them.", "substrate": {"formula": "RuAs2", "space_group": "Pnnm", "lattice_lengths_A": [5.427, 6.193, 2.992], "face": "(010)", "cells_in_the_ending": 1, "outer_planes_before_relaxing": "As, Ru at 0.8 Å, As at 1.7 Å", "on_the_relaxed_bare_face": "each element's outermost atom lies at a depth of 0.0 Å for As and 1.0 Å for Ru", "hse06_gap_eV": 1.0, "r2scan_rvv10_gap_without_spin_orbit_coupling_eV": 0.62, "spin_orbit_coupling_included": true, "bare_ionisation_energy_eV": 5.88, "bare_electron_affinity_eV": 4.89}, "film": {"formula": "PrH2", "space_group": "Fm-3m", "lattice_lengths_A": [5.542, 5.542, 5.542], "face": "(110)", "cells_in_the_ending": 1, "outer_planes_before_relaxing": "PrH₂, PrH₂ at 2.0 Å", "on_the_relaxed_bare_face": "each element's outermost atom lies at a depth of 0.0 Å for H and 0.2 Å for Pr", "note": "The lattice lengths are the unstrained crystal's, and the bare levels the strained film's.", "bare_work_function_eV": 1.82}, "fit": "3 cells of PrH₂(110) on 4 of RuAs₂(010), with [001] along [100], in 64.9 Å² and 150 atoms; the film is strained by +1.8% and −2.1% in the plane and +0.5% along its normal", "values": {"electron_barrier_eV": -0.0, "hole_barrier_eV": 1.0, "work_of_separation_J_per_m2": 2.09, "shortest_distance_across_A": 1.73, "interface_dipole_eV": -3.07}, "standard_errors": {"electron_barrier_eV": 0.2, "hole_barrier_eV": 0.2, "interface_dipole_eV": 0.2}, "definitions": {"electron_barrier_eV": "The substrate's conduction edge less the Fermi level.", "hole_barrier_eV": "The Fermi level less the substrate's valence edge.", "work_of_separation_J_per_m2": "The energy to part the interface into two relaxed slabs, with the film still strained.", "shortest_distance_across_A": "The shortest distance between an atom of the substrate and one of the film.", "interface_dipole_eV": "How far joining raises the film's levels against the substrate's, from where a common vacuum level puts them.", "standard_errors": "Rough allowances for tied endings, a field in a slab, charge in r²SCAN's bands or a semimetal's gap on the k-mesh. They aren't statistical, and leave out the method's own error."}, "search": ["the learned potential PET-MAD, with D3's dispersion, relaxed 32 placings, and has a work of separation of 2.51 J/m² for this one", "RuAs₂ ends, before relaxing and in one cell of its face, in As, Ru at 0.8 Å, As at 1.7 Å", "PrH₂ ends, before relaxing and in one cell of its face, in PrH₂, PrH₂ at 2.0 Å", "the potential has no spin, and was given La in place of Pr"], "other_endings": [], "bonding": "shortest distance across 1.73 Å (H–Ru, the film's atom first); contacts within 1.17 times their covalent radii and 0.7 Å of both atoms' shortest: H–Ru 3.1 per nm² at 1.73 Å, Pr–As 15.4 per nm² at 2.83–3.38 Å, Pr–Ru 3.1 per nm² at 2.85 Å", "structure": {"cell_A": [[0.0, 5.427, 0.0], [-11.967, 0.0, 0.0], [0.0, 0.0, 48.0]], "symbols": "As Ru As As Ru As As Ru As As Ru As As Ru As As Ru As As Ru As As Ru As As Ru As As Ru As As Ru As As Ru As As Ru As As Ru As As Ru As As Ru As As Ru As As Ru As As Ru As As Ru As As Ru As As Ru As As Ru As As Ru As As Ru As As Ru As As Ru As As Ru As As Ru As As Ru As As Ru As As Ru As Pr H H Pr H H Pr H H Pr H H Pr H H Pr H H Pr H H Pr H H Pr H H Pr H H Pr H H Pr H H Pr H H Pr H H Pr H H Pr H H Pr H H Pr H H", "substrate_atoms": 96, "positions_from_the_learned_potential_A": [[-8.97, 4.52, 6.63], [-7.48, 2.79, 7.57], [-8.97, 0.96, 8.29], [-7.47, 3.65, 9.75], [-8.97, 0.01, 10.57], [-7.47, 1.77, 11.4], [-8.98, 4.5, 12.83], [-7.48, 2.71, 13.65], [-8.98, 0.93, 14.48], [-7.48, 3.64, 15.92], [-8.98, 0.0, 16.75], [-7.48, 1.79, 17.58], [-8.98, 4.5, 19.02], [-7.48, 2.71, 19.85], [-8.98, 0.93, 20.67], [-7.48, 3.64, 22.12], [-8.98, 0.0, 22.94], [-7.48, 1.79, 23.77], [-8.98, 4.47, 25.16], [-7.49, 2.71, 26.04], [-8.98, 0.91, 26.76], [-7.55, 3.69, 28.25], [-9.07, 0.06, 28.99], [-7.59, 1.81, 29.97], [-5.98, 4.52, 6.63], [-4.49, 2.79, 7.57], [-5.98, 0.96, 8.29], [-4.48, 3.65, 9.75], [-5.98, 0.01, 10.57], [-4.48, 1.77, 11.4], [-5.98, 4.5, 12.83], [-4.49, 2.71, 13.65], [-5.98, 0.93, 14.48], [-4.49, 3.64, 15.92], [-5.98, 0.0, 16.75], [-4.49, 1.79, 17.58], [-5.98, 4.5, 19.02], [-4.49, 2.71, 19.85], [-5.98, 0.93, 20.67], [-4.49, 3.64, 22.12], [-5.98, 0.0, 22.94], [-4.49, 1.79, 23.77], [-5.98, 4.5, 25.22], [-4.49, 2.72, 26.1], [-6.0, 0.91, 26.88], [-4.49, 3.76, 28.37], [-6.23, 0.01, 29.17], [-4.5, 1.57, 30.05], [-2.99, 4.52, 6.63], [-1.5, 2.79, 7.57], [-2.98, 0.96, 8.29], [-1.49, 3.65, 9.75], [-2.99, 0.01, 10.57], [-1.49, 1.77, 11.4], [-2.99, 4.5, 12.83], [-1.5, 2.71, 13.65], [-2.99, 0.93, 14.48], [-1.5, 3.64, 15.92], [-2.99, 0.0, 16.75], [-1.5, 1.79, 17.58], [-2.99, 4.5, 19.02], [-1.5, 2.71, 19.85], [-2.99, 0.93, 20.67], [-1.5, 3.64, 22.12], [-2.99, 0.0, 22.94], [-1.5, 1.79, 23.77], [-3.0, 4.5, 25.22], [-1.5, 2.72, 26.04], [-2.99, 0.92, 26.88], [-1.43, 3.7, 28.25], [-2.75, 0.02, 29.17], [-1.39, 1.82, 29.97], [-11.96, 4.52, 6.63], [-10.47, 2.79, 7.57], [-11.96, 0.96, 8.29], [-10.46, 3.65, 9.75], [-11.96, 0.01, 10.57], [-10.46, 1.77, 11.4], [0.0, 4.5, 12.83], [-10.47, 2.71, 13.65], [0.0, 0.93, 14.48], [-10.47, 3.64, 15.92], [0.0, 0.0, 16.75], [-10.47, 1.79, 17.58], [0.0, 4.5, 19.02], [-10.47, 2.71, 19.85], [0.0, 0.93, 20.67], [-10.47, 3.64, 22.12], [0.0, 0.0, 22.94], [-10.47, 1.79, 23.77], [-0.0, 4.47, 25.16], [-10.48, 2.7, 26.02], [-0.01, 0.91, 26.76], [-10.48, 3.67, 28.26], [-11.89, 0.07, 29.0], [-10.47, 1.85, 30.03], [-10.44, 1.36, 41.14], [-0.47, 2.66, 41.36], [-8.45, 0.06, 41.37], [-8.45, 4.08, 39.33], [-10.45, 0.0, 39.3], [-10.45, 2.72, 39.31], [-10.44, 1.36, 37.28], [-8.45, 2.74, 37.28], [-0.47, 5.41, 37.28], [-8.47, 4.08, 35.25], [-10.45, 0.04, 35.34], [-10.45, 2.73, 35.43], [-10.46, 1.44, 33.39], [-8.44, 2.64, 33.32], [-8.45, 0.13, 33.34], [-8.57, 4.19, 31.35], [-10.46, 5.31, 31.84], [-10.46, 3.87, 33.52], [-2.46, 1.36, 41.14], [-4.46, 2.66, 41.36], [-0.47, 0.06, 41.37], [-0.47, 4.08, 39.33], [-2.47, 0.0, 39.3], [-2.47, 2.72, 39.31], [-2.46, 1.36, 37.28], [-0.48, 2.74, 37.28], [-4.46, 5.41, 37.28], [-0.46, 4.08, 35.25], [-2.47, 0.06, 35.2], [-2.47, 2.67, 35.2], [-2.49, 1.41, 33.1], [-0.52, 2.64, 33.32], [-0.51, 0.13, 33.34], [-0.39, 4.19, 31.35], [-2.49, 5.02, 30.85], [-2.45, 3.98, 32.93], [-6.45, 1.36, 41.14], [-8.45, 2.66, 41.36], [-4.46, 0.06, 41.37], [-4.46, 4.08, 39.33], [-6.46, 0.0, 39.3], [-6.46, 2.72, 39.31], [-6.45, 1.36, 37.28], [-4.46, 2.74, 37.28], [-8.45, 5.41, 37.28], [-4.46, 4.09, 35.28], [-6.47, 0.06, 35.2], [-6.46, 2.67, 35.2], [-6.46, 1.41, 33.1], [-4.48, 2.66, 33.36], [-4.48, 0.11, 33.37], [-4.48, 4.1, 31.4], [-6.47, 4.99, 30.83], [-6.52, 3.99, 32.92]], "relaxed_positions_A": [[-8.97, 4.52, 6.63], [-7.48, 2.79, 7.57], [-8.97, 0.96, 8.29], [-7.47, 3.65, 9.75], [-8.97, 0.01, 10.57], [-7.47, 1.77, 11.4], [-8.98, 4.5, 12.83], [-7.48, 2.71, 13.65], [-8.98, 0.93, 14.48], [-7.48, 3.64, 15.92], [-8.98, 0.0, 16.75], [-7.48, 1.79, 17.58], [-8.98, 4.5, 19.02], [-7.48, 2.71, 19.85], [-8.98, 0.93, 20.67], [-7.48, 3.64, 22.12], [-8.98, 0.0, 22.94], [-7.48, 1.79, 23.77], [-8.98, 4.47, 25.17], [-7.47, 2.71, 26.03], [-8.97, 0.92, 26.77], [-7.55, 3.68, 28.27], [-9.09, 0.1, 28.99], [-7.56, 1.79, 29.99], [-5.98, 4.52, 6.63], [-4.49, 2.79, 7.57], [-5.98, 0.96, 8.29], [-4.48, 3.65, 9.75], [-5.98, 0.01, 10.57], [-4.48, 1.77, 11.4], [-5.98, 4.5, 12.83], [-4.49, 2.71, 13.65], [-5.98, 0.93, 14.48], [-4.49, 3.64, 15.92], [-5.98, 0.0, 16.75], [-4.49, 1.79, 17.58], [-5.98, 4.5, 19.02], [-4.49, 2.71, 19.85], [-5.98, 0.93, 20.67], [-4.49, 3.64, 22.12], [-5.98, 0.0, 22.94], [-4.49, 1.79, 23.77], [-5.98, 4.49, 25.22], [-4.49, 2.7, 26.1], [-6.0, 0.91, 26.9], [-4.49, 3.76, 28.38], [-6.27, 0.01, 29.19], [-4.49, 1.53, 30.03], [-2.99, 4.52, 6.63], [-1.5, 2.79, 7.57], [-2.98, 0.96, 8.29], [-1.49, 3.65, 9.75], [-2.99, 0.01, 10.57], [-1.49, 1.77, 11.4], [-2.99, 4.5, 12.83], [-1.5, 2.71, 13.65], [-2.99, 0.93, 14.48], [-1.5, 3.64, 15.92], [-2.99, 0.0, 16.75], [-1.5, 1.79, 17.58], [-2.99, 4.5, 19.02], [-1.5, 2.71, 19.85], [-2.99, 0.93, 20.67], [-1.5, 3.64, 22.12], [-2.99, 0.0, 22.94], [-1.5, 1.79, 23.77], [-3.0, 4.49, 25.22], [-1.5, 2.71, 26.03], [-2.97, 0.91, 26.9], [-1.42, 3.68, 28.27], [-2.71, 0.01, 29.19], [-1.41, 1.8, 29.99], [-11.96, 4.52, 6.63], [-10.47, 2.79, 7.57], [-11.96, 0.96, 8.29], [-10.46, 3.65, 9.75], [-11.96, 0.01, 10.57], [-10.46, 1.77, 11.4], [0.0, 4.5, 12.83], [-10.47, 2.71, 13.65], [0.0, 0.93, 14.48], [-10.47, 3.64, 15.92], [0.0, 0.0, 16.75], [-10.47, 1.79, 17.58], [0.0, 4.5, 19.02], [-10.47, 2.71, 19.85], [0.0, 0.93, 20.67], [-10.47, 3.64, 22.12], [0.0, 0.0, 22.94], [-10.47, 1.79, 23.77], [0.0, 4.47, 25.17], [-10.47, 2.7, 26.01], [-0.0, 0.92, 26.77], [-10.47, 3.68, 28.27], [-11.85, 0.1, 28.99], [-10.47, 1.84, 30.03], [-10.46, 1.31, 41.02], [-0.49, 2.6, 41.24], [-8.47, 0.01, 41.26], [-8.47, 4.02, 39.22], [-10.47, -0.05, 39.19], [-10.47, 2.66, 39.19], [-10.46, 1.3, 37.16], [-8.47, 2.68, 37.17], [-0.49, 5.36, 37.17], [-8.49, 4.01, 35.24], [-10.46, -0.05, 35.27], [-10.46, 2.68, 35.34], [-10.46, 1.36, 33.37], [-8.46, 2.5, 33.39], [-8.43, 0.05, 33.28], [-8.59, 4.09, 31.4], [-10.46, 5.22, 31.79], [-10.46, 3.73, 33.32], [-2.48, 1.31, 41.02], [-4.48, 2.6, 41.24], [-0.49, 0.01, 41.26], [-0.49, 4.02, 39.22], [-2.49, -0.05, 39.19], [-2.49, 2.66, 39.19], [-2.48, 1.3, 37.16], [-0.49, 2.68, 37.17], [-4.48, 5.36, 37.17], [-0.47, 4.01, 35.24], [-2.48, -0.03, 35.16], [-2.49, 2.64, 35.16], [-2.48, 1.39, 33.18], [-0.5, 2.5, 33.39], [-0.53, 0.05, 33.28], [-0.37, 4.1, 31.4], [-2.47, 4.99, 30.84], [-2.41, 3.76, 32.75], [-6.47, 1.31, 41.02], [-8.47, 2.6, 41.24], [-4.48, 0.01, 41.26], [-4.48, 4.02, 39.22], [-6.48, -0.05, 39.19], [-6.48, 2.66, 39.19], [-6.47, 1.3, 37.16], [-4.48, 2.68, 37.17], [-8.47, 5.36, 37.17], [-4.48, 4.03, 35.28], [-6.48, -0.03, 35.15], [-6.47, 2.64, 35.16], [-6.48, 1.39, 33.18], [-4.48, 2.63, 33.32], [-4.48, 0.03, 33.28], [-4.48, 4.01, 31.39], [-6.5, 4.99, 30.84], [-6.55, 3.76, 32.74]], "largest_force_eV_per_A": 0.029}, "notes_on_the_results": {"warnings": ["The Fermi level has reached r²SCAN's own conduction band, whose carriers hold it back, so the barriers are less sure. The edges are read just behind the relaxed atoms.", "A negative barrier's size isn't reliable, since the edges were corrected after the charge had settled, and the k-mesh misses the band's extremum. It means that there is little or no barrier, and that the other is about the gap.", "The joined cell has rearranged, moving an atom of H in PrH₂ by 2.4 Å, and another search could end elsewhere."]}, "run_times": ["structure search with the learned potential PET-MAD and D3 (150 atoms): 321 s on 16 vCPUs (AMD EPYC).", "r²SCAN+rVV10 potentials and edges of a bulk crystal in our DFT code (6 atoms): 9 s on 16 vCPUs (AMD EPYC).", "HSE06 band edges of a bulk crystal in our DFT code (6 atoms): 8 s on 16 vCPUs (AMD EPYC).", "r²SCAN+rVV10 relaxation of a slab in our DFT code, 3 runs (54 to 150 atoms): 68 to 1,470 s each on 16 vCPUs (Intel Xeon).", "r²SCAN+rVV10 single point of a slab in our DFT code, 3 runs (54 to 150 atoms): 41 to 579 s each on 16 vCPUs (Intel Xeon)."]}